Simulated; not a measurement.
{"formula": "V6SnP", "space_group": "Pm-3", "property": "orbital make-up of the electronic states", "method": {"name": "r²SCAN, with Löwdin's projections of the states", "program": "our DFT code", "known_error": "In our tests on 61 crystals, our DFT code and VASP agreed within 0.05 eV on a centre and 1 point on a share nine times in ten, but another choice of orbitals often changes a share by 10 to 60% of itself, and typically moves a centre by 0.1 eV, or by 0.3 for an early metal's d and 0.7 for a metal's p."}, "notes": ["Our DFT code projects the states on free atoms' orbitals, made orthogonal by Löwdin's method, and our own script averages over energy, so counts and shares are approximate.", "A shell's centre is the mean energy of the middle 80% of its filled states, over all its element's atoms, and its marks are the means around their 10% and 90% points. Its count includes its share of the bonds, so a formally empty shell has one too.", "Energies are from the Fermi level, and states are counted down to −17 eV. A shell may have gaps between its marks, so its centre is a mean and needn't be a level. Weight in a distant band can pull a mark far out, and the centre too.", "Densities of states are of both spins, and are converged to about 5%, except beside narrow peaks and in dips. Those at the Fermi level are averaged over about 0.1 eV, so beside a steep edge they take in its tail.", "The rest of the states lies in shells that aren't named, such as most elements' outer s, or in no orbital, as between the atoms. Most metals' empty p shells aren't projected on, so their neighbours' counts and shares take in part of that weight.", "These states are calculated without spin–orbit coupling, which would split Sn 5p."], "structure": {"cell": {"a": 4.777}, "sites": [["V", "6f", 0.2652, 0, 0.5], ["Sn", "1a", 0, 0, 0], ["P", "1b", 0.5, 0.5, 0.5]], "relaxed_in": "r²SCAN", "starting_structure": "a guess, made by putting other elements into a known structure and scaling its cell"}, "values": {"filled_shells": {"V 3d": {"electrons_per_atom": 4.1, "centre_eV": -1.43, "lower_mark_eV": -4.0, "upper_mark_eV": -0.2}, "Sn 5s": {"electrons_per_atom": 1.3, "centre_eV": -8.83, "lower_mark_eV": -9.2, "upper_mark_eV": -6.1}, "Sn 5p": {"electrons_per_atom": 3.2, "centre_eV": -3.48, "lower_mark_eV": -5.5, "upper_mark_eV": -1.3}, "P 3p": {"electrons_per_atom": 3.8, "centre_eV": -4.65, "lower_mark_eV": -5.7, "upper_mark_eV": -2.5}}, "states_at_the_fermi_level_per_eV_per_atom": 0.84, "mean_states_per_eV_per_atom_in_ranges_from_the_fermi_level": {"−1.5 to 0 eV": 1.23, "−0.3 to 0 eV": 1.62, "0 to 0.3 eV": 0.47, "0 to 1.5 eV": 0.58}, "shares_at_the_fermi_level_percent": {"V 3d": 89, "Sn 5p": 2, "P 3p": 1, "the rest": 8}, "states_at_the_fermi_level_per_eV_per_atom_of_its_element": {"V 3d": 0.99, "Sn 5s": 0.009, "Sn 5p": 0.13, "P 3p": 0.056}}, "ground_state": {"method": "r²SCAN", "program": "our DFT code", "energy_above_hull_meV_per_atom": 82, "magnetic_order": "none"}, "notes_on_the_results": {"notes": ["Within 1.5 eV of the Fermi level the density of states, per eV and atom and averaged over about 0.1 eV, is highest (1.72) at −0.20 eV. It stays above half of that from −0.83 to −0.03 eV. Within 1.5 eV of the Fermi level it is lowest (0.31) at +0.35 eV."]}, "run_times": {"this_property": ["Our DFT code, r²SCAN single point with density of states (8 atoms, 8×8×8 k-mesh, 14×14×14 k-mesh for the density of states): 26 s on 4 vCPUs (AMD EPYC)."]}}